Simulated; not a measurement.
{"series": "Adsorption of TiCl4 on bare TiO₂ and SrTiO₃, beyond DFT", "what_changes": "the form and face", "about": "These values are gathered from the members' own records, and the series may have further members that aren't given here. A pair of members is compared in the methods that have both. The methods disagree on it if two put it in opposite orders, each by more than any stated margin, and it's otherwise too close to tell if one is within that margin. Signs are counted likewise. A percentage is null where the mean size is within the margin. Agreement between methods doesn't show that they're right.", "quantities": [{"quantity": "adsorption energy, in eV", "methods_and_checks": ["Plane-wave PAW DFT, with one adsorbate in a periodic slab's cell. A learned potential proposed the poses, r²SCAN+rVV10 relaxed the best, and the other functionals took its lowest structure, which they relaxed again on metals and left as it was elsewhere, so another form may be lower in them. Each value is for the lowest structure found in which the adsorbate stays whole, counted from the clean slab and the free adsorbate, and is negative for binding. A member that reacted in every start, or in effect in its lowest structure, is missing. Reactions weren't searched for and no barrier was calculated, so a member with no remark on a lower product may be only metastable too. Members can also differ in their cell, as each one's coverage shows, and unlike surfaces in their slab's thickness and in how fully they're ended. The methods beyond DFT are single points on r²SCAN+rVV10's structures. The RPA takes the whole slab and PBEsol's orbitals, and rSE adds renormalised single excitations. A CCSD(T)-corrected value is RPA+rSE's on the slab, or failing that r²SCAN+rVV10's, plus CCSD(T)'s difference from it on a capped cluster."], "members": [{"member": "bare rutile TiO₂(110)", "note": "0.9 per nm²; Cl bonded to the surface's Ti at 2.95 Å; the search also met a lower product of a reaction, at -2.05 eV in r²SCAN+rVV10; in r²SCAN+rVV10 its class is unchecked against measurements; in RPA+rSE its class is unchecked against measurements", "RPA+rSE": -0.9, "RPA": -0.64, "r²SCAN+rVV10": -0.77, "rev-vdW-DF2": -0.61, "RPBE-D3": -0.66, "HSE06-D3": -1.02, "ωB97M-V": -0.82}, {"member": "bare anatase TiO₂(101)", "note": "0.9 per nm²; Ti bonded to the surface's O at 1.90 Å; in r²SCAN+rVV10 its class is unchecked against measurements; in RPA+rSE its class is unchecked against measurements", "RPA+rSE": -2.5, "RPA": -1.41, "r²SCAN+rVV10": -1.78, "rev-vdW-DF2": -1.3, "RPBE-D3": -0.84, "HSE06-D3": -2.06, "ωB97M-V": -1.74}], "agreement": {"margin": 0.05, "all methods": {"on_each_member's_sign": {"agree": 2, "disagree": 0}, "on_each_pair's_order": {"agree": 1, "disagree": 0}}, "RPA against RPA+rSE": {"on_each_member's_sign": {"agree": 2, "disagree": 0}, "on_each_pair's_order": {"agree": 1, "disagree": 0}, "mean_difference": 0.675, "mean_absolute_difference_as_percent_of_the_mean_size": 39.7, "mean_absolute_difference_in_changes_between_members_as_percent_of_their_mean_size": 51.9}, "r²SCAN+rVV10 against RPA+rSE": {"on_each_member's_sign": {"agree": 2, "disagree": 0}, "on_each_pair's_order": {"agree": 1, "disagree": 0}, "mean_difference": 0.425, "mean_absolute_difference_as_percent_of_the_mean_size": 25.0, "mean_absolute_difference_in_changes_between_members_as_percent_of_their_mean_size": 36.9}, "rev-vdW-DF2 against RPA+rSE": {"on_each_member's_sign": {"agree": 2, "disagree": 0}, "on_each_pair's_order": {"agree": 1, "disagree": 0}, "mean_difference": 0.745, "mean_absolute_difference_as_percent_of_the_mean_size": 43.8, "mean_absolute_difference_in_changes_between_members_as_percent_of_their_mean_size": 56.9}, "RPBE-D3 against RPA+rSE": {"on_each_member's_sign": {"agree": 2, "disagree": 0}, "on_each_pair's_order": {"agree": 1, "disagree": 0}, "mean_difference": 0.95, "mean_absolute_difference_as_percent_of_the_mean_size": 55.9, "mean_absolute_difference_in_changes_between_members_as_percent_of_their_mean_size": 88.8}, "HSE06-D3 against RPA+rSE": {"on_each_member's_sign": {"agree": 2, "disagree": 0}, "on_each_pair's_order": {"agree": 1, "disagree": 0}, "mean_difference": 0.16, "mean_absolute_difference_as_percent_of_the_mean_size": 16.5, "mean_absolute_difference_in_changes_between_members_as_percent_of_their_mean_size": 35.0}, "ωB97M-V against RPA+rSE": {"on_each_member's_sign": {"agree": 2, "disagree": 0}, "on_each_pair's_order": {"agree": 1, "disagree": 0}, "mean_difference": 0.42, "mean_absolute_difference_as_percent_of_the_mean_size": 24.7, "mean_absolute_difference_in_changes_between_members_as_percent_of_their_mean_size": 42.5}}}]}